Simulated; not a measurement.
{"series": "Adsorption of water and the alcohols, ROH, on Ru(0001), with a quarter layer of O in hcp hollows (2×2), beyond DFT", "what_changes": "the group R", "about": "These values are gathered from the members' own records, and the series may have further members that aren't given here. A pair of members is compared in the methods that have both. The methods disagree on it if two put it in opposite orders, each by more than any stated margin, and it's otherwise too close to tell if one is within that margin. Signs are counted likewise. A percentage is null where the mean size is within the margin. Agreement between methods doesn't show that they're right.", "quantities": [{"quantity": "adsorption energy, in eV", "methods_and_checks": ["Plane-wave PAW DFT, with one adsorbate in a periodic slab's cell. A learned potential proposed the poses, r²SCAN+rVV10 relaxed the best, and the other functionals took its lowest structure, which they relaxed again on metals and left as it was elsewhere, so another form may be lower in them. Each value is for the lowest structure found in which the adsorbate stays whole, counted from the clean slab and the free adsorbate, and is negative for binding. A member that reacted in every start, or in effect in its lowest structure, is missing. Reactions weren't searched for and no barrier was calculated, so a member with no remark on a lower product may be only metastable too. Members can also differ in their cell, as each one's coverage shows, and unlike surfaces in their slab's thickness and in how fully they're ended. The methods beyond DFT are single points on r²SCAN+rVV10's structures. The RPA takes the whole slab and PBEsol's orbitals, and rSE adds renormalised single excitations. A CCSD(T)-corrected value is RPA+rSE's on the slab, or failing that r²SCAN+rVV10's, plus CCSD(T)'s difference from it on a capped cluster."], "members": [{"member": "H2O", "note": "1.0 per nm²; O bonded to the surface's Ru at 2.24 Å; in r²SCAN+rVV10 its class is unchecked against measurements; in RPA its class is unchecked against measurements", "RPA": -0.77, "r²SCAN+rVV10": -1.01, "rev-vdW-DF2": -0.85, "vdW-DF2": -0.66, "RPBE": -0.38}, {"member": "EtOH", "note": "1.0 per nm²; O bonded to the surface's Ru at 2.21 Å, hydrogen-bonded; in r²SCAN+rVV10 its class is unchecked against measurements; in RPA its class is unchecked against measurements", "RPA": -0.97, "r²SCAN+rVV10": -1.23, "rev-vdW-DF2": -1.04, "vdW-DF2": -0.86}], "agreement": {"margin": 0.05, "all methods": {"on_each_member's_sign": {"agree": 2, "disagree": 0}, "on_each_pair's_order": {"agree": 1, "disagree": 0}}, "r²SCAN+rVV10 against RPA": {"on_each_member's_sign": {"agree": 2, "disagree": 0}, "on_each_pair's_order": {"agree": 1, "disagree": 0}, "mean_difference": -0.25, "mean_absolute_difference_as_percent_of_the_mean_size": 28.7, "mean_absolute_difference_in_changes_between_members_as_percent_of_their_mean_size": 10.0}, "rev-vdW-DF2 against RPA": {"on_each_member's_sign": {"agree": 2, "disagree": 0}, "on_each_pair's_order": {"agree": 1, "disagree": 0}, "mean_difference": -0.075, "mean_absolute_difference_as_percent_of_the_mean_size": 8.6, "mean_absolute_difference_in_changes_between_members_as_percent_of_their_mean_size": 5.0}, "vdW-DF2 against RPA": {"on_each_member's_sign": {"agree": 2, "disagree": 0}, "on_each_pair's_order": {"agree": 1, "disagree": 0}, "mean_difference": 0.11, "mean_absolute_difference_as_percent_of_the_mean_size": 12.6, "mean_absolute_difference_in_changes_between_members_as_percent_of_their_mean_size": 0.0}}}]}